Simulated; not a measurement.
{"formula": "Zr2Nb3W", "space_group": "R-3m", "property": "orbital make-up of the electronic states", "method": {"name": "r²SCAN, with Löwdin's projections of the states", "program": "our DFT code", "known_error": "In our tests on 61 crystals, our DFT code and VASP agreed within 0.05 eV on a centre and 1 point on a share nine times in ten, but another choice of orbitals often changes a share by 10 to 60% of itself, and typically moves a centre by 0.1 eV, or by 0.3 for an early metal's d and 0.7 for a metal's p."}, "notes": ["Our DFT code projects the states on free atoms' orbitals, made orthogonal by Löwdin's method, and our own script averages over energy, so counts and shares are approximate.", "A shell's centre is the mean energy of the middle 80% of its filled states, over all its element's atoms, and its marks are the means around their 10% and 90% points. Its count includes its share of the bonds, so a formally empty shell has one too.", "Energies are from the Fermi level, and states are counted down to −17 eV. A shell may have gaps between its marks, so its centre is a mean and needn't be a level. Weight in a distant band can pull a mark far out, and the centre too.", "Densities of states are of both spins, and are converged to about 5%, except beside narrow peaks and in dips. Those at the Fermi level are averaged over about 0.1 eV, so beside a steep edge they take in its tail.", "The rest of the states lies in shells that aren't named, such as most elements' outer s, or in no orbital, as between the atoms. Most metals' empty p shells aren't projected on, so their neighbours' counts and shares take in part of that weight.", "These states are calculated without spin–orbit coupling, which would split W 5d."], "structure": {"cell": {"a": 5.547, "c": 13.311}, "sites": [["Zr", "6c", 0, 0, 0.3743], ["Nb", "9d", 0.5, 0, 0.5], ["W", "3a", 0, 0, 0]], "relaxed_in": "r²SCAN", "starting_structure": "a guess, made by putting other elements into another crystal's structure, and relaxing or resizing it with learned potentials"}, "values": {"filled_shells": {"Zr 4d": {"electrons_per_atom": 2.9, "centre_eV": -1.11, "lower_mark_eV": -3.0, "upper_mark_eV": -0.2}, "Nb 4d": {"electrons_per_atom": 4.3, "centre_eV": -1.55, "lower_mark_eV": -3.2, "upper_mark_eV": -0.3}, "W 5d": {"electrons_per_atom": 5.0, "centre_eV": -1.62, "lower_mark_eV": -3.1, "upper_mark_eV": -0.4}}, "states_at_the_fermi_level_per_eV_per_atom": 1.53, "mean_states_per_eV_per_atom_in_ranges_from_the_fermi_level": {"−1.5 to 0 eV": 1.66, "−0.3 to 0 eV": 1.91, "0 to 0.3 eV": 0.94, "0 to 1.5 eV": 0.58}, "shares_at_the_fermi_level_percent": {"Nb 4d": 44, "Zr 4d": 32, "W 5d": 8, "the rest": 16}, "states_at_the_fermi_level_per_eV_per_atom_of_its_element": {"Zr 4d": 1.49, "Nb 4d": 1.34, "W 5d": 0.75}}, "ground_state": {"method": "r²SCAN", "program": "our DFT code", "energy_above_hull_meV_per_atom": 54, "magnetic_order": "none"}, "notes_on_the_results": {"notes": ["Within 1.5 eV of the Fermi level the density of states, per eV and atom and averaged over about 0.1 eV, is highest (2.01) at −0.30 eV. It stays above half of that from −1.63 to +0.13 eV, which reaches beyond those 1.5 eV. Within 1.5 eV of the Fermi level it is lowest (0.41) at +0.75 eV."]}, "run_times": {"this_property": ["Our DFT code, r²SCAN single point with density of states (6 atoms, 8×8×8 k-mesh, 15×15×15 k-mesh for the density of states): 15 s on 16 vCPUs (AMD EPYC)."]}}